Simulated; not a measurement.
{"subject": "Diffusion of the Al vacancy along the coincidence interface of IrAl(110) with O-terminated α-quartz SiO2(0001)", "series": ["Vacancies, alone or with a guest, diffusing along the coincidence interface of IrAl(110) with O-terminated α-quartz SiO2(0001), in which the moving element changes", "Diffusion of the Al vacancy along interfaces of IrAl (CsCl type), in which the liner or cap changes"], "method": "Plane-wave PAW r²SCAN, at a cutoff of 570 eV, with no spin–orbit coupling, zero-point energy, tunnelling or entropy. The periodic cell has 228 sites and one defect, 8.5 Å from its images. Its size is fixed, as are the atoms at its second interface, 12.9 Å away through the IrAl and 11.5 Å on the other side. The perfect crystal's cell has 128 sites, and meshes that are about as dense. A learned potential proposed the defect's forms and the hops between them, some of several atoms at once, from 4.5 Å into the IrAl, where heights are negative, to 1.0 Å beyond the interface. An optimiser of ours then relaxed on r²SCAN's forces the forms that might be lowest, and the forms and saddles of the lowest routes, aiming at 0.03 eV/Å, on 3 k-points and with a Gaussian smearing of 0.25 eV. Those runs had no spin. Hops in which atoms pass from site to site in a ring round the cell, or that take an antisite about half its width from the rest of the defect, were left out. Each relaxed hop was traced from end to end, in steps that move no atom by more than about 1 Å, so a short one may have no points but its ends and its top. No frequencies were calculated. Each energy is a single point on 19 k-points, with a search for lower electronic states, extrapolated from a smearing of 0.15 eV. There the program solves a few k-points and interpolates to the rest, and the search's trials take a coarser mesh. The other methods are such single points on r²SCAN's deciding structures, on 19 k-points, scaled to their own volume of IrAl: PBEsol (510 eV, lengths × 0.9984) and RPBE (510 eV, lengths × 1.0128). Lengths, charges and moments are r²SCAN's. A route is a chain of hops that carries the defect on without end, at least partly along the named direction, and its migration barrier is its highest point over that defect's lowest form. Either element could hop into the vacancy, making antisites near it (up to three in the search's starts), so the defect is any such group that lacks one Al atom, and it travels whole. Routes that need a second vacancy are left out. The clean interface has the crystal's composition, and a strongly bound defect may mean that a real one doesn't. Each migration barrier counts from the lowest state in its own cell, so where the interface binds the mover it can have a higher one than the crystal and still carry more.", "known_errors": "In random cases without a gap, a second search, twice as hard and on another potential, changed the easiest direction's value by 0.03 eV on average (2% of the mean value), and by over 0.1 eV in 4 of 32, and the other direction's by 0.02 eV on average (1% of the mean value), and by over 0.1 eV in 3 of 32. In tests, mostly of metals' grain boundaries, a new search in a cell of about twice the area changed the easiest direction's value by 0.15 eV on average (8% of the mean value), and by over 0.1 eV in 7 of 12, and the other direction's by 0.13 eV on average (6% of the mean value), and by over 0.1 eV in 3 of 11. One ordered boundary or interface at 0 K isn't a real one, which is more disordered and has many routes. Perfect IrAl is barely stable against vacancies, and in r²SCAN slightly unstable. ", "lab_check": "This sort missed its lab check, of activation energies along wires' interfaces. Differences between liners or caps were off by 0.39 eV, or 128% of their measured size. Real liners and caps are often amorphous, and ours are crystals.", "clean_interface": {"method": "r²SCAN", "surface_cells_of_wire_and_partner": [10, 6], "angle_between_their_shortest_lattice_vectors_deg": 0.0, "wire_strain_percent": 0, "partner_principal_strains_percent": [1.4, -0.6], "wire_thickness_A": 12.9, "partner_thickness_A": 11.5, "wire_atoms_in_a_full_layer": 20, "wire_atoms_added_at_the_interface": 6, "wires_outer_layers": [{"atoms": 6, "spacing_from_the_partners_first_layer_A": 0.51}, {"atoms": 20, "spacing_from_the_partners_first_layer_A": 2.4}], "pairs_across_the_interface": {"Al-O": {"shortest_A": 1.7, "within_2.24_A": {"pairs_per_nm2": 14.2, "mean_A": 1.84}}, "Al-Si": {"shortest_A": 3.0}, "Ir-O": {"shortest_A": 3.05}, "Ir-Si": {"shortest_A": 4.02}}, "work_of_parting_one_layer_within_the_wire_J_m2": 3.75, "partner": "Every layer of it has distorted, by 0.19 to 1.0 Å.", "found_by": "learned potentials' searches over translations and the number of the wire's formula units, with the lowest forms relaxed in r²SCAN. The orientation and termination were chosen, and the interface was kept sharp.", "antisites": "The clean interface already has Ir on sites of the crystal's Al (1.3 to 1.4 Å from the plane). Sites here are named by their atoms in the clean cell. So a guest or vacancy in such an atom's place is really on the other sublattice, and its binding includes that antisite's removal, while the other element in its place restores the crystal's order."}, "in_the_perfect_crystal": [{"defect": "the Al vacancy", "searched": {"PET-MAD": {"starts": 131, "forms": 93, "paths": 24}, "r²SCAN": {"forms": 8, "paths": 1}}, "forms": [{"form": "A", "emptiest_Al_site_before_it_was_emptied": {"neighbours_A": {"Ir": [2.59, 2.59, 2.59, 2.59, 2.59, 2.59, 2.59, 2.59], "Al": [2.99, 2.99, 2.99, 2.99, 2.99, 2.99]}, "next_atom_beyond_those_A": 4.23, "Voronoi_volume_A3": 13.4}, "nearest_atom_to_that_site_now_A": 2.6, "over_the_lowest_form_eV": {"r²SCAN": 0.0}}, {"form": "B", "antisites": ["Ir on Al, 2.6 Å from the empty site"], "element_of_the_empty_site": "Ir", "emptiest_Ir_site_before_it_was_emptied": {"neighbours_A": {"Al": [2.59, 2.59, 2.59, 2.59, 2.59, 2.59, 2.59, 2.59], "Ir": [2.99, 2.99, 2.99, 2.99, 2.99, 2.99]}, "next_atom_beyond_those_A": 4.23, "Voronoi_volume_A3": 13.4}, "nearest_atom_to_that_site_now_A": 2.02, "over_the_lowest_form_eV": {"r²SCAN": 2.15}}, {"form": "C", "emptiest_Al_site_before_it_was_emptied": {"neighbours_A": {"Ir": [2.59, 2.59, 2.59, 2.59, 2.59, 2.59, 2.59, 2.59], "Al": [2.99, 2.99, 2.99, 2.99, 2.99, 2.99]}, "next_atom_beyond_those_A": 4.23, "Voronoi_volume_A3": 13.4}, "nearest_atom_to_that_site_now_A": 1.73, "over_the_lowest_form_eV": {"r²SCAN": 3.07}}, {"form": "D", "antisites": ["Ir on Al, 5.0 Å from the empty site"], "element_of_the_empty_site": "Ir", "emptiest_Ir_site_before_it_was_emptied": {"neighbours_A": {"Al": [2.59, 2.59, 2.59, 2.59, 2.59, 2.59, 2.59, 2.59], "Ir": [2.99, 2.99, 2.99, 2.99, 2.99, 2.99]}, "next_atom_beyond_those_A": 4.23, "Voronoi_volume_A3": 13.4}, "nearest_atom_to_that_site_now_A": 2.45, "over_the_lowest_form_eV": {"r²SCAN": 3.24}}, {"form": "E", "antisites": ["Al on Ir, 5.0 Å from the empty site", "Ir on Al, 5.2 Å from the empty site"], "element_of_the_empty_site": "Al", "emptiest_Al_site_before_it_was_emptied": {"neighbours_A": {"Ir": [2.59, 2.59, 2.59, 2.59, 2.59, 2.59, 2.59, 2.59], "Al": [2.99, 2.99, 2.99, 2.99, 2.99, 2.99]}, "next_atom_beyond_those_A": 4.23, "Voronoi_volume_A3": 13.4}, "nearest_atom_to_that_site_now_A": 2.44, "over_the_lowest_form_eV": {"r²SCAN": 4.42}}, {"form": "F", "antisites": ["Al on Ir, 5.0 Å from the empty site", "Ir on Al, 4.2 Å from the empty site"], "element_of_the_empty_site": "Al", "emptiest_Al_site_before_it_was_emptied": {"neighbours_A": {"Ir": [2.59, 2.59, 2.59, 2.59, 2.59, 2.59, 2.59, 2.59], "Al": [2.99, 2.99, 2.99, 2.99, 2.99, 2.99]}, "next_atom_beyond_those_A": 4.23, "Voronoi_volume_A3": 13.4}, "nearest_atom_to_that_site_now_A": 2.5, "over_the_lowest_form_eV": {"r²SCAN": 4.47}}, {"form": "G", "antisites": ["Al on Ir, 5.0 Å from the empty site", "Ir on Al, 3.0 Å from the empty site"], "element_of_the_empty_site": "Al", "emptiest_Al_site_before_it_was_emptied": {"neighbours_A": {"Ir": [2.59, 2.59, 2.59, 2.59, 2.59, 2.59, 2.59, 2.59], "Al": [2.99, 2.99, 2.99, 2.99, 2.99, 2.99]}, "next_atom_beyond_those_A": 4.23, "Voronoi_volume_A3": 13.4}, "nearest_atom_to_that_site_now_A": 2.5, "over_the_lowest_form_eV": {"r²SCAN": 4.69}}, {"form": "H", "antisites": ["Al on Ir, 3.0 Å from the empty site", "Ir on Al, 2.6 Å from the empty site", "Ir on Al, 2.6 Å from the empty site"], "element_of_the_empty_site": "Ir", "emptiest_Ir_site_before_it_was_emptied": {"neighbours_A": {"Al": [2.59, 2.59, 2.59, 2.59, 2.59, 2.59, 2.59, 2.59], "Ir": [2.99, 2.99, 2.99, 2.99, 2.99, 2.99]}, "next_atom_beyond_those_A": 4.23, "Voronoi_volume_A3": 13.4}, "nearest_atom_to_that_site_now_A": 1.94, "over_the_lowest_form_eV": {"r²SCAN": 4.75}}], "main_hops": [{"hop": 1, "between_forms": ["A", "A"], "atoms_that_move_A": [["Al", 2.86]], "Al_at_the_top": {"neighbours_A": {"Ir": [2.3, 2.3, 2.3, 2.3]}, "next_atom_beyond_those_A": 3.31, "Voronoi_volume_A3": 17.2, "Bader_charge_e": 2.19}, "top_over_its_two_ends_eV": {"r²SCAN": [2.51, 2.51]}, "top_over_the_lowest_form_eV": {"r²SCAN": 2.51}}], "lowest_route_in_any_direction": {"hops_in_a_repeat": 1, "repeat_A": 2.99, "highest_hop": 1, "migration_barrier_eV": {"r²SCAN": 2.51, "PBEsol": 2.45, "RPBE": 2.22}}}], "at_the_interface": [{"defect": "the Al vacancy", "searched": {"PET-MAD": {"starts": 812, "forms": 286, "paths": 661}, "r²SCAN": {"forms": 20, "paths": 14, "further_tops_looked_at": 11}}, "forms": [{"form": "A", "emptiest_Al_site_before_it_was_emptied": {"height_A": -3.76, "neighbours_A": {"Ir": [2.5, 2.56, 2.56, 2.57, 2.58, 2.59, 2.6, 2.6]}, "next_atom_beyond_those_A": 2.93, "Voronoi_volume_A3": 13.3}, "nearest_atom_to_that_site_now_A": 2.3, "over_the_lowest_form_eV": {"r²SCAN": 0.0}}, {"form": "B", "emptiest_Al_site_before_it_was_emptied": {"height_A": -3.73, "neighbours_A": {"Ir": [2.52, 2.54, 2.58, 2.58, 2.59, 2.6, 2.6, 2.61]}, "next_atom_beyond_those_A": 2.93, "Voronoi_volume_A3": 13.4}, "nearest_atom_to_that_site_now_A": 2.37, "over_the_lowest_form_eV": {"r²SCAN": 0.14}}, {"form": "C", "antisites": ["Al on Ir, 4.4 Å from the empty site", "Ir on Al, 3.0 Å from the empty site"], "element_of_the_empty_site": "Al", "emptiest_Al_site_before_it_was_emptied": {"height_A": -3.76, "neighbours_A": {"Ir": [2.5, 2.56, 2.56, 2.57, 2.58, 2.59, 2.6, 2.6]}, "next_atom_beyond_those_A": 2.93, "Voronoi_volume_A3": 13.3}, "nearest_atom_to_that_site_now_A": 2.44, "over_the_lowest_form_eV": {"r²SCAN": 0.22}}, {"form": "D", "emptiest_Al_site_before_it_was_emptied": {"height_A": -3.69, "neighbours_A": {"Ir": [2.5, 2.56, 2.57, 2.6, 2.61, 2.61, 2.61, 2.61]}, "next_atom_beyond_those_A": 2.94, "Voronoi_volume_A3": 13.5}, "nearest_atom_to_that_site_now_A": 2.4, "over_the_lowest_form_eV": {"r²SCAN": 0.29}}, {"form": "E", "antisites": ["Al on Ir, 3.2 Å from the empty site", "Ir on Al, 4.3 Å from the empty site"], "element_of_the_empty_site": "Al", "emptiest_Al_site_before_it_was_emptied": {"height_A": -3.69, "neighbours_A": {"Ir": [2.5, 2.56, 2.57, 2.6, 2.61, 2.61, 2.61, 2.61]}, "next_atom_beyond_those_A": 2.94, "Voronoi_volume_A3": 13.5}, "nearest_atom_to_that_site_now_A": 2.32, "over_the_lowest_form_eV": {"r²SCAN": 0.35}}, {"form": "F", "emptiest_Al_site_before_it_was_emptied": {"height_A": -3.65, "neighbours_A": {"Ir": [2.49, 2.58, 2.6, 2.6, 2.61, 2.62, 2.63, 2.63]}, "next_atom_beyond_those_A": 2.95, "Voronoi_volume_A3": 13.7}, "nearest_atom_to_that_site_now_A": 2.4, "over_the_lowest_form_eV": {"r²SCAN": 0.42}}, {"form": "G", "emptiest_Al_site_before_it_was_emptied": {"height_A": -3.64, "neighbours_A": {"Ir": [2.53, 2.54, 2.58, 2.59, 2.59, 2.6, 2.63, 2.64]}, "next_atom_beyond_those_A": 2.95, "Voronoi_volume_A3": 13.6}, "nearest_atom_to_that_site_now_A": 2.42, "over_the_lowest_form_eV": {"r²SCAN": 0.48}}, {"form": "H", "emptiest_Al_site_before_it_was_emptied": {"height_A": -3.68, "neighbours_A": {"Ir": [2.49, 2.53, 2.57, 2.57, 2.59, 2.61, 2.63, 2.64], "Al": [2.95, 2.99, 3.0, 3.02, 3.03]}, "next_atom_beyond_those_A": 3.46, "Voronoi_volume_A3": 13.4}, "nearest_atom_to_that_site_now_A": 2.24, "over_the_lowest_form_eV": {"r²SCAN": 0.51}}, {"form": "I", "emptiest_Al_site_before_it_was_emptied": {"height_A": -1.56, "neighbours_A": {"Ir": [2.51, 2.57, 2.59, 2.59, 2.64, 2.67], "Al": [2.92, 3.02, 3.04, 3.05, 3.1]}, "next_atom_beyond_those_A": 3.6, "Voronoi_volume_A3": 17.4}, "nearest_atom_to_that_site_now_A": 2.42, "over_the_lowest_form_eV": {"r²SCAN": 0.56}}, {"form": "J", "emptiest_Al_site_before_it_was_emptied": {"height_A": 0.34, "neighbours_A": {"O": [1.7, 1.81]}, "next_atom_beyond_those_A": 2.48, "Voronoi_volume_A3": 14.2}, "nearest_atom_to_that_site_now_A": 1.66, "host_atoms_well_off_their_sites": 1, "over_the_lowest_form_eV": {"r²SCAN": 0.92}}, {"form": "K", "emptiest_Al_site_before_it_was_emptied": {"height_A": -1.05, "neighbours_A": {"O": [1.96]}, "next_atom_beyond_those_A": 2.54, "Voronoi_volume_A3": 16.0}, "nearest_atom_to_that_site_now_A": 2.09, "host_atoms_well_off_their_sites": 1, "over_the_lowest_form_eV": {"r²SCAN": 1.1}}, {"form": "L", "emptiest_Al_site_before_it_was_emptied": {"height_A": -0.87, "neighbours_A": {"O": [1.89]}, "next_atom_beyond_those_A": 2.53, "Voronoi_volume_A3": 16.0}, "nearest_atom_to_that_site_now_A": 1.94, "over_the_lowest_form_eV": {"r²SCAN": 1.24}}, {"form": "M", "emptiest_Al_site_before_it_was_emptied": {"height_A": -1.05, "neighbours_A": {"O": [1.96]}, "next_atom_beyond_those_A": 2.54, "Voronoi_volume_A3": 16.0}, "nearest_atom_to_that_site_now_A": 2.1, "over_the_lowest_form_eV": {"r²SCAN": 1.32}}, {"form": "N", "emptiest_Al_site_before_it_was_emptied": {"height_A": -0.84, "neighbours_A": {"O": [1.89]}, "next_atom_beyond_those_A": 2.59, "Voronoi_volume_A3": 15.9}, "nearest_atom_to_that_site_now_A": 2.23, "over_the_lowest_form_eV": {"r²SCAN": 1.38}}, {"form": "O", "emptiest_Al_site_before_it_was_emptied": {"height_A": -0.87, "neighbours_A": {"O": [1.89]}, "next_atom_beyond_those_A": 2.53, "Voronoi_volume_A3": 16.0}, "nearest_atom_to_that_site_now_A": 2.05, "host_atoms_well_off_their_sites": 1, "over_the_lowest_form_eV": {"r²SCAN": 1.93}}], "main_hops": [{"hop": 1, "between_forms": ["K", "M"], "atoms_that_move_A": [["Al", 1.7]], "Al_at_the_top": {"height_A": 0.47, "neighbours_A": {"O": [1.7]}, "next_atom_beyond_those_A": 2.33, "Voronoi_volume_A3": 15.5, "Bader_charge_e": 2.3}, "top_over_its_two_ends_eV": {"r²SCAN": [0.63, 0.41]}, "top_over_the_lowest_form_eV": {"r²SCAN": 1.73}}, {"hop": 2, "between_forms": ["J", "M"], "atoms_that_move_A": [["Al", 2.17], ["O", 0.89]], "Al_at_the_top": {"height_A": -0.21, "neighbours_A": {"O": [1.67]}, "next_atom_beyond_those_A": 2.4, "Voronoi_volume_A3": 17.9, "Bader_charge_e": 2.27, "moment_muB": -0.0}, "top_over_its_two_ends_eV": {"r²SCAN": [0.92, 0.52]}, "top_over_the_lowest_form_eV": {"r²SCAN": 1.84}}, {"hop": 3, "between_forms": ["O", "L"], "atoms_that_move_A": [["Al", 1.79]], "Al_at_the_top": {"height_A": -0.17, "neighbours_A": {"O": [1.81]}, "next_atom_beyond_those_A": 2.37, "Voronoi_volume_A3": 16.7, "Bader_charge_e": 2.25, "moment_muB": 0.0}, "top_over_its_two_ends_eV": {"r²SCAN": [0.11, 0.8]}, "top_over_the_lowest_form_eV": {"r²SCAN": 2.04}}, {"hop": 4, "between_forms": ["K", "O"], "atoms_that_move_A": [["Al", 1.77]], "Al_at_the_top": {"height_A": -0.08, "neighbours_A": {"O": [1.69]}, "next_atom_beyond_those_A": 2.4, "Voronoi_volume_A3": 17.1, "Bader_charge_e": 2.26}, "top_over_its_two_ends_eV": {"r²SCAN": [0.98, 0.15]}, "top_over_the_lowest_form_eV": {"r²SCAN": 2.08}}, {"hop": 5, "between_forms": ["F", "G"], "atoms_that_move_A": [["Al", 2.9], ["Al", 2.89]], "Al_at_the_top": {"height_A": -3.69, "neighbours_A": {"Ir": [2.52, 2.58, 2.58, 2.6, 2.62, 2.64, 2.68, 2.7]}, "next_atom_beyond_those_A": 2.98, "Voronoi_volume_A3": 14.3, "Bader_charge_e": 2.24}, "top_over_its_two_ends_eV": {"r²SCAN": [2.05, 1.99]}, "top_over_the_lowest_form_eV": {"r²SCAN": 2.47}}, {"hop": 6, "between_forms": ["I", "H"], "atoms_that_move_A": [["Al", 2.99]], "Al_at_the_top": {"height_A": -2.52, "neighbours_A": {"Ir": [2.32, 2.33, 2.36, 2.37]}, "next_atom_beyond_those_A": 2.97, "Voronoi_volume_A3": 18.1, "Bader_charge_e": 2.13}, "top_over_its_two_ends_eV": {"r²SCAN": [1.98, 2.03]}, "top_over_the_lowest_form_eV": {"r²SCAN": 2.54}}, {"hop": 7, "between_forms": ["N", "G"], "atoms_that_move_A": [["Al", 3.47]], "Al_at_the_top": {"height_A": -2.52, "neighbours_A": {"Ir": [2.38, 2.39, 2.4, 2.51]}, "next_atom_beyond_those_A": 2.97, "Voronoi_volume_A3": 18.8, "Bader_charge_e": 2.11}, "top_over_its_two_ends_eV": {"r²SCAN": [1.2, 2.1]}, "top_over_the_lowest_form_eV": {"r²SCAN": 2.59}}, {"hop": 8, "between_forms": ["D", "F"], "atoms_that_move_A": [["Al", 2.94]], "Al_at_the_top": {"height_A": -3.49, "neighbours_A": {"Ir": [2.27, 2.32, 2.37, 2.38]}, "next_atom_beyond_those_A": 3.08, "Voronoi_volume_A3": 17.8, "Bader_charge_e": 2.18}, "top_over_its_two_ends_eV": {"r²SCAN": [2.32, 2.19]}, "top_over_the_lowest_form_eV": {"r²SCAN": 2.61}}], "lowest_route_along_[001]": {"hops_in_a_repeat": 11, "repeat_A": {"[001]": 14.97, "[1-10]": 0.0}, "highest_hop": 8, "migration_barrier_eV": {"r²SCAN": 2.61, "PBEsol": 2.7, "RPBE": 2.42}}, "lowest_route_along_[1-10]": {"hops_in_a_repeat": 6, "repeat_A": {"[001]": 0.0, "[1-10]": 8.47}, "highest_hop": 4, "migration_barrier_eV": {"r²SCAN": 2.08, "PBEsol": 2.15, "RPBE": 1.93}}}], "result": {"in the perfect crystal": {"migration_barrier_eV": {"r²SCAN": 2.51, "PBEsol": 2.45, "RPBE": 2.22}}, "along [001]": {"migration_barrier_eV": {"r²SCAN": 2.61, "PBEsol": 2.7, "RPBE": 2.42}}, "along [1-10]": {"migration_barrier_eV": {"r²SCAN": 2.08, "PBEsol": 2.15, "RPBE": 1.93}}, "segregation_energy_eV_negative_if_bound": {"r²SCAN": 1.68, "PBEsol": 1.51, "RPBE": 1.43}, "easiest_top_over_the_lowest_state_in_the_perfect_crystal_eV": {"r²SCAN": 3.76, "PBEsol": 3.66, "RPBE": 3.36}, "easiest_direction_less_the_perfect_crystal_eV": {"r²SCAN": -0.43, "PBEsol": -0.3, "RPBE": -0.29}, "agreement": "The methods agree on the sign. In r²SCAN, PBEsol and RPBE the migration barrier is lower along the interface. They span 0.14 eV, or 33% of the largest.", "with_the_segregation_energy_counted": {"about": "That difference plus the segregation energy is the change in the activation energy of the flux that this defect carries, while it's dilute and in equilibrium with the perfect crystal. A strongly bound one soon fills its sites, and then gains less. Another defect may carry more.", "easiest_direction_less_the_perfect_crystal_eV": {"r²SCAN": 1.25, "PBEsol": 1.2, "RPBE": 1.14}, "agreement": "The methods agree on the sign. In r²SCAN, PBEsol and RPBE that flux has a higher activation energy along the interface. They span 0.11 eV, or 9% of the largest."}, "log10_rates": {"about": "The common logarithm of (kT/h) exp(−E/kT), per second, with that migration barrier as E. The prefactor is assumed, and entropies and correlation are left out, so it may be off by a few powers of ten. It's for a defect that is already there.", "at_100_C": {"easiest direction": {"r²SCAN": -15.2, "PBEsol": -16.1, "RPBE": -13.2, "spread": 2.9}, "perfect crystal": {"r²SCAN": -21.0, "PBEsol": -20.2, "RPBE": -17.1, "spread": 3.9}}, "at_400_C": {"easiest direction": {"r²SCAN": -2.4, "PBEsol": -2.9, "RPBE": -1.3, "spread": 1.6}, "perfect crystal": {"r²SCAN": -5.6, "PBEsol": -5.2, "RPBE": -3.5, "spread": 2.1}}}}, "structures": {"of": "the Al vacancy, at the interface, relaxed in r²SCAN", "cell_A": [[0.0, 8.4671, 0.0], [-14.9678, 0.0, 0.0], [-0.5509, -0.9643, 24.3807]], "interface_at_z_A": 12.19, "symbols": "Ir Ir Ir Ir Ir Ir Ir Ir Ir Ir Si Si Si Si Si Si O O O O O O O O O O O O Al Al Al Al Al Al Al Al Al Al Ir Ir Ir Ir Ir Ir Ir Ir Ir Ir Ir Ir Ir Ir Ir Ir Ir Ir Ir Ir Ir Ir Ir Ir Ir Ir Ir Ir Ir Ir Ir Ir Ir Ir Ir Ir Ir Ir Ir Ir Ir Ir Ir Ir Ir Ir Ir Ir Ir Ir O O O O O O O O O O O O Si Si Si Si Si Si O O O O O O O O O O O O Si Si Si Si Si Si O O O O O O O O O O O O Si Si Si Si Si Si O O O O O O O O O O O O Si Si Si Si Si Si O O O O O O O O O O O O Ir Ir Ir Al Al Al Al Al Al Al Al Al Al Al Al Al Al Al Al Al Al Al Al Al Al Al Al Al Al Al Al Al Al Al Al Al Al Al Al Al Al Al Al Al Al Al Al Al Al Al Al Al Al Al Al", "lowest_form_A": [[3.05, -0.23, 0.2], [3.31, -4.6, 0.14], [6.31, -0.38, 0.15], [6.32, -4.42, 0.19], [9.28, -0.2, 0.21], [9.23, -4.55, 0.22], [12.12, -0.31, 0.22], [12.22, -4.42, 0.24], [0.27, -0.23, 0.21], [0.08, -4.5, 0.21], [0.24, -2.73, 21.72], [5.24, -2.66, 21.55], [10.26, -2.48, 21.78], [2.75, -6.89, 21.5], [7.68, -6.74, 21.75], [12.79, -6.76, 21.79], [1.25, -2.55, 22.99], [6.49, -2.48, 22.59], [11.62, -2.32, 22.66], [3.7, -6.8, 22.83], [9.06, -6.65, 22.62], [14.03, -6.82, 22.89], [3.99, -3.16, 22.41], [9.15, -2.93, 22.92], [13.97, -3.56, 22.31], [6.5, -6.99, 22.83], [11.67, -7.21, 22.92], [1.38, -7.52, 21.98], [4.18, -7.83, 24.22], [4.09, -3.41, 24.14], [7.1, -7.71, 24.37], [7.38, -3.42, 23.81], [10.08, -7.59, 23.8], [10.66, -2.52, 0.08], [13.04, -7.75, 24.34], [12.87, -3.31, 23.64], [0.79, -7.56, 23.6], [1.73, -2.67, 0.03], [3.22, -6.79, 2.18], [3.21, -2.57, 2.16], [6.19, -6.8, 2.15], [6.18, -2.55, 2.19], [9.19, -6.78, 2.21], [9.18, -2.55, 2.2], [12.18, -6.79, 2.19], [12.2, -2.53, 2.24], [0.2, -6.75, 2.2], [0.23, -2.56, 2.2], [3.21, -4.67, 4.28], [3.21, -0.44, 4.28], [6.19, -4.69, 4.28], [6.18, -0.42, 4.28], [9.18, -4.67, 4.3], [9.18, -0.44, 4.31], [12.18, -4.66, 4.31], [12.2, -0.43, 4.32], [0.23, -4.67, 4.31], [0.21, -0.42, 4.31], [3.2, -2.55, 6.38], [3.22, -6.79, 6.35], [6.19, -2.57, 6.37], [6.17, -6.78, 6.35], [9.19, -2.55, 6.37], [9.18, -6.8, 6.37], [12.19, -2.56, 6.37], [12.19, -6.78, 6.37], [0.21, -2.54, 6.39], [0.22, -6.79, 6.4], [3.22, -0.42, 8.51], [3.21, -4.65, 8.47], [6.16, -0.43, 8.45], [6.2, -4.65, 8.46], [9.17, -0.44, 8.46], [9.22, -4.67, 8.47], [12.18, -0.42, 8.48], [12.17, -4.65, 8.43], [0.22, -0.43, 8.52], [0.19, -4.64, 8.51], [3.2, -6.71, 10.6], [3.43, -2.59, 10.34], [6.21, -6.78, 10.51], [6.1, -2.48, 10.47], [9.17, -6.81, 10.46], [9.2, -2.6, 10.53], [12.13, -6.99, 10.62], [12.15, -2.35, 10.57], [0.26, -6.75, 10.49], [0.16, -2.56, 10.57], [1.88, -4.15, 12.9], [7.42, -4.27, 12.96], [12.75, -4.79, 13.81], [4.63, -8.47, 12.99], [10.11, -8.46, 13.07], [13.89, -8.14, 13.1], [2.86, -1.75, 13.92], [8.06, -1.56, 13.78], [12.95, -1.96, 13.93], [5.48, -5.85, 13.93], [10.46, -6.0, 14.16], [0.27, -5.96, 13.94], [3.84, -0.57, 14.34], [9.12, -8.96, 14.31], [13.62, -0.6, 14.46], [6.56, -4.74, 14.31], [11.48, -4.99, 14.84], [1.27, -4.79, 14.32], [0.5, -3.54, 15.01], [5.81, -3.42, 14.86], [10.73, -3.6, 15.15], [3.04, -7.78, 14.96], [8.3, -7.7, 14.88], [12.72, -8.05, 15.35], [4.97, -1.02, 15.41], [10.04, -1.09, 15.5], [-0.07, -1.02, 15.39], [7.61, -5.24, 15.43], [12.14, -5.57, 16.19], [2.42, -5.3, 15.35], [0.41, -2.39, 16.14], [5.5, -2.4, 16.07], [10.48, -2.44, 16.25], [2.9, -6.66, 16.11], [8.05, -6.65, 16.08], [12.74, -7.02, 16.6], [1.84, -2.16, 16.84], [6.84, -2.14, 16.92], [11.83, -2.16, 17.06], [4.33, -6.45, 16.84], [9.4, -6.44, 16.95], [14.22, -6.78, 17.14], [4.35, -2.99, 17.05], [9.34, -2.89, 17.31], [14.32, -2.88, 17.28], [6.87, -7.19, 17.04], [11.74, -7.55, 17.74], [1.84, -7.15, 17.24], [2.97, -2.72, 17.85], [7.9, -2.73, 18.0], [12.95, -2.66, 18.1], [5.48, -7.01, 17.83], [10.3, -6.97, 18.19], [0.5, -7.0, 18.13], [2.54, -4.12, 18.52], [7.45, -4.18, 18.54], [12.46, -4.0, 18.87], [5.09, -8.45, 18.46], [9.55, -8.21, 18.88], [0.21, -8.33, 19.01], [3.16, -1.62, 19.02], [7.96, -1.75, 19.29], [13.13, -1.52, 19.22], [5.65, -5.98, 19.06], [10.51, -5.76, 19.24], [0.61, -5.76, 19.14], [4.17, -9.01, 19.66], [8.74, -9.0, 20.0], [14.08, -8.96, 20.01], [6.53, -4.81, 19.71], [11.47, -4.68, 19.94], [1.67, -4.69, 19.76], [0.87, -3.48, 20.44], [5.58, -3.69, 20.35], [10.49, -3.59, 20.64], [3.37, -7.78, 20.3], [7.72, -8.01, 20.74], [13.09, -7.83, 20.65], [5.03, -1.22, 20.84], [9.8, -1.1, 21.1], [-0.18, -1.25, 21.23], [7.48, -5.39, 20.9], [12.34, -5.4, 21.1], [2.59, -5.4, 20.87], [13.53, -4.69, 10.86], [1.76, -8.91, 10.79], [10.87, -4.66, 10.89], [4.73, -4.67, 2.14], [4.7, -0.45, 2.08], [7.7, -4.66, 2.18], [7.7, -0.46, 2.17], [10.7, -4.69, 2.2], [10.69, -0.43, 2.23], [13.67, -4.65, 2.23], [13.7, -0.45, 2.15], [1.73, -4.7, 2.1], [1.7, -0.43, 2.22], [4.71, -2.55, 4.26], [4.68, -6.79, 4.23], [7.65, -2.55, 4.28], [7.69, -6.79, 4.25], [10.68, -2.54, 4.26], [10.69, -6.78, 4.27], [13.7, -2.54, 4.28], [13.69, -6.78, 4.26], [1.72, -2.55, 4.28], [1.72, -6.78, 4.25], [4.69, -0.48, 6.42], [4.69, -4.63, 6.45], [7.66, -0.44, 6.42], [7.7, -4.67, 6.42], [10.7, -0.44, 6.42], [10.67, -4.67, 6.41], [13.68, -0.43, 6.46], [13.71, -4.67, 6.42], [1.72, -0.44, 6.45], [1.71, -4.66, 6.43], [4.68, -6.78, 8.52], [7.65, -6.78, 8.44], [7.66, -2.56, 8.52], [10.7, -6.79, 8.51], [10.69, -2.53, 8.48], [13.67, -6.78, 8.54], [13.67, -2.52, 8.53], [1.76, -6.76, 8.49], [1.71, -2.55, 8.52], [4.76, -4.68, 10.59], [4.59, -0.46, 11.08], [10.39, -6.66, 12.58], [7.65, -8.88, 10.57], [7.77, -4.81, 11.12], [10.46, -0.55, 11.3], [13.9, -6.21, 12.86], [13.93, -8.83, 11.34], [1.68, -4.68, 11.07], [2.23, -2.39, 12.45], [4.96, -6.76, 12.59], [7.61, -2.53, 12.46], [12.88, -3.28, 12.8]], "top_of_the_easiest_route_A": [[3.05, -0.23, 0.2], [3.31, -4.6, 0.14], [6.31, -0.38, 0.15], [6.32, -4.42, 0.19], [9.28, -0.2, 0.21], [9.23, -4.55, 0.22], [12.12, -0.31, 0.22], [12.22, -4.42, 0.24], [0.27, -0.23, 0.21], [0.08, -4.5, 0.21], [0.24, -2.73, 21.72], [5.24, -2.66, 21.55], [10.26, -2.48, 21.78], [2.75, -6.89, 21.5], [7.68, -6.74, 21.75], [12.79, -6.76, 21.79], [1.25, -2.55, 22.99], [6.49, -2.48, 22.59], [11.62, -2.32, 22.66], [3.7, -6.8, 22.83], [9.06, -6.65, 22.62], [14.03, -6.82, 22.89], [3.99, -3.16, 22.41], [9.15, -2.93, 22.92], [13.97, -3.56, 22.31], [6.5, -6.99, 22.83], [11.67, -7.21, 22.92], [1.38, -7.52, 21.98], [4.18, -7.83, 24.22], [4.09, -3.41, 24.14], [7.1, -7.71, 24.37], [7.38, -3.42, 23.81], [10.08, -7.59, 23.8], [10.66, -2.52, 0.08], [13.04, -7.75, 24.34], [12.87, -3.31, 23.64], [0.79, -7.56, 23.6], [1.73, -2.67, 0.03], [3.24, -6.78, 2.18], [3.22, -2.55, 2.15], [6.21, -6.79, 2.15], [6.21, -2.54, 2.18], [9.2, -6.76, 2.21], [9.2, -2.54, 2.2], [12.2, -6.77, 2.19], [12.21, -2.51, 2.23], [0.22, -6.74, 2.19], [0.24, -2.55, 2.18], [3.23, -4.64, 4.27], [3.24, -0.43, 4.27], [6.23, -4.66, 4.28], [6.22, -0.4, 4.28], [9.21, -4.64, 4.31], [9.21, -0.41, 4.31], [12.2, -4.64, 4.31], [12.22, -0.41, 4.32], [0.25, -4.65, 4.3], [0.23, -0.4, 4.3], [3.24, -2.52, 6.34], [3.24, -6.76, 6.35], [6.24, -2.53, 6.35], [6.22, -6.75, 6.36], [9.22, -2.51, 6.39], [9.23, -6.76, 6.37], [12.22, -2.52, 6.38], [12.22, -6.75, 6.36], [0.25, -2.51, 6.37], [0.25, -6.76, 6.37], [3.24, -0.38, 8.48], [3.26, -4.62, 8.44], [6.22, -0.38, 8.44], [6.25, -4.62, 8.46], [9.21, -0.4, 8.49], [9.27, -4.63, 8.49], [12.25, -0.36, 8.51], [12.24, -4.66, 8.41], [0.29, -0.39, 8.5], [0.24, -4.6, 8.48], [3.24, -6.63, 10.6], [3.28, -2.56, 10.44], [6.21, -6.77, 10.5], [6.16, -2.35, 10.53], [9.15, -6.61, 10.5], [9.22, -2.53, 10.54], [12.28, -6.79, 10.6], [12.32, -2.2, 10.52], [0.28, -6.66, 10.5], [0.28, -2.49, 10.54], [1.81, -4.1, 12.98], [7.68, -4.33, 13.22], [12.6, -4.9, 13.76], [4.62, -8.44, 13.02], [10.22, -8.73, 13.4], [13.84, -8.17, 13.14], [2.88, -1.75, 14.0], [7.98, -1.61, 13.78], [12.94, -2.05, 13.92], [5.54, -5.84, 13.89], [10.13, -5.84, 13.8], [0.19, -5.95, 13.93], [3.87, -0.57, 14.39], [9.04, -9.08, 14.43], [13.59, -0.69, 14.46], [6.6, -4.77, 14.42], [11.25, -5.09, 14.7], [1.2, -4.81, 14.37], [0.43, -3.61, 15.12], [5.82, -3.45, 14.9], [10.62, -3.67, 15.14], [3.06, -7.8, 15.02], [8.22, -7.77, 14.96], [12.67, -8.23, 15.42], [5.02, -1.03, 15.43], [9.77, -1.23, 15.74], [-0.07, -1.07, 15.36], [7.54, -5.32, 15.6], [11.85, -5.82, 15.99], [2.38, -5.34, 15.35], [0.39, -2.4, 16.18], [5.52, -2.41, 16.11], [10.39, -2.58, 16.33], [2.86, -6.67, 16.15], [7.99, -6.76, 16.18], [12.64, -7.1, 16.56], [1.84, -2.16, 16.85], [6.89, -2.18, 16.94], [11.8, -2.27, 17.03], [4.27, -6.44, 16.91], [9.36, -6.53, 17.01], [14.11, -6.69, 17.07], [4.36, -2.97, 17.09], [9.36, -3.11, 17.46], [14.32, -2.83, 17.36], [6.81, -7.28, 17.15], [11.73, -7.58, 17.8], [1.74, -7.15, 17.22], [2.96, -2.74, 17.86], [7.89, -2.81, 18.05], [12.91, -2.69, 18.12], [5.4, -7.06, 17.89], [10.28, -7.03, 18.24], [0.38, -6.98, 18.08], [2.49, -4.16, 18.49], [7.34, -4.25, 18.54], [12.44, -4.07, 18.85], [4.99, -8.51, 18.44], [9.54, -8.28, 18.9], [0.05, -8.33, 18.91], [3.11, -1.7, 19.09], [7.95, -1.82, 19.34], [13.02, -1.56, 19.26], [5.58, -6.06, 19.15], [10.47, -5.82, 19.29], [0.55, -5.77, 19.14], [4.11, -9.06, 19.69], [8.71, -9.04, 20.02], [14.0, -8.98, 19.99], [6.46, -4.86, 19.74], [11.44, -4.71, 19.95], [1.63, -4.72, 19.74], [0.86, -3.5, 20.45], [5.53, -3.72, 20.36], [10.49, -3.59, 20.64], [3.34, -7.81, 20.32], [7.71, -8.01, 20.74], [13.05, -7.86, 20.66], [5.03, -1.23, 20.84], [9.78, -1.09, 21.13], [-0.18, -1.26, 21.18], [7.46, -5.39, 20.91], [12.34, -5.4, 21.11], [2.58, -5.42, 20.84], [13.6, -4.53, 10.85], [1.76, -8.79, 10.86], [10.95, -4.43, 10.86], [4.74, -4.66, 2.13], [4.72, -0.44, 2.08], [7.72, -4.65, 2.17], [7.72, -0.44, 2.17], [10.71, -4.67, 2.19], [10.7, -0.41, 2.22], [13.68, -4.64, 2.23], [13.71, -0.43, 2.15], [1.74, -4.69, 2.09], [1.7, -0.41, 2.21], [4.74, -2.52, 4.23], [4.72, -6.76, 4.23], [7.71, -2.52, 4.26], [7.72, -6.76, 4.26], [10.71, -2.52, 4.27], [10.72, -6.76, 4.27], [13.72, -2.51, 4.27], [13.7, -6.75, 4.25], [1.73, -2.53, 4.23], [1.75, -6.75, 4.24], [4.73, -0.4, 6.4], [4.74, -4.64, 6.41], [7.73, -0.4, 6.43], [7.75, -4.63, 6.43], [10.75, -0.4, 6.45], [10.7, -4.63, 6.43], [13.71, -0.39, 6.46], [13.74, -4.64, 6.4], [1.75, -0.4, 6.42], [1.74, -4.63, 6.41], [4.71, -6.75, 8.54], [4.75, -2.5, 8.42], [7.72, -6.72, 8.46], [7.74, -2.54, 8.58], [10.74, -6.78, 8.56], [10.75, -2.48, 8.53], [13.75, -6.75, 8.5], [13.73, -2.51, 8.52], [1.76, -6.72, 8.49], [1.74, -2.52, 8.5], [4.86, -4.55, 10.65], [4.56, -0.46, 11.15], [9.14, -5.16, 12.48], [7.8, -8.78, 10.67], [10.56, 0.78, 12.12], [13.83, -6.21, 12.84], [13.96, -8.75, 11.34], [1.7, -4.64, 11.17], [2.12, -2.33, 12.57], [4.89, -6.72, 12.58], [7.58, -2.64, 12.47], [12.73, -3.35, 12.8]]}, "run_times": ["search for forms and paths on the learned potential PET-MAD (227 atoms): 32,270 s on 16 vCPUs (AMD EPYC).", "r²SCAN relaxations of forms, paths and saddles in the DFT code, 36 runs (227 atoms): 256 to 3,264 s each on 16 vCPUs (AMD EPYC, AMD EPYC 9755, Intel Xeon, Intel Xeon 6975P-C).", "search for forms and paths on the learned potential PET-MAD, 10 runs (127 to 227 atoms): 3 to 6,450 s each on 8 vCPUs (AMD EPYC, Intel Xeon).", "r²SCAN single point, with a search for lower electronic states, in the DFT code, 24 runs (227 to 228 atoms): 63 to 145 s each on one H100.", "PBEsol stresses of the perfect crystal, for its lattice, in the DFT code (2 atoms): 8 s on 16 vCPUs (AMD EPYC).", "PBEsol single point, with a search for lower electronic states, in the DFT code, 6 runs (227 to 228 atoms): 28 to 32 s each on one H100.", "RPBE stresses of the perfect crystal, for its lattice, in the DFT code (2 atoms): 8 s on 16 vCPUs (AMD EPYC).", "RPBE single point, with a search for lower electronic states, in the DFT code, 7 runs (127 to 228 atoms): 27 to 44 s each on one H100.", "r²SCAN relaxations of forms, paths and saddles in the DFT code, 6 runs (127 atoms): 196 to 1,417 s each on 8 vCPUs (AMD EPYC, Intel Xeon).", "r²SCAN single point, with a search for lower electronic states, in the DFT code, 9 runs (127 atoms): 37 to 46 s each on one H200.", "PBEsol single point, with a search for lower electronic states, in the DFT code, 2 runs (127 atoms): 21 to 26 s each on one H200.", "RPBE single point, with a search for lower electronic states, in the DFT code (127 atoms): 29 s on one H200.", "r²SCAN single point, with a search for lower electronic states, in the DFT code (128 atoms): 322 s on 16 vCPUs (AMD EPYC).", "PBEsol single point, with a search for lower electronic states, in the DFT code (128 atoms): 115 s on 16 vCPUs (AMD EPYC).", "RPBE single point, with a search for lower electronic states, in the DFT code (128 atoms): 113 s on 16 vCPUs (AMD EPYC)."]}